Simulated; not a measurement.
{"formula": "Ba3WP4", "space_group": "Pbca", "property": "Bader charges", "method": {"name": "r²SCAN+rVV10, with Bader's analysis of the density", "program": "our DFT code", "known_error": "In our tests on over 100 crystals, our DFT code's and VASP's mean charges of an element differed by 0.01 e in the median, and by about 0.3 e at most, in perchlorates, where our DFT code's match a calculation with all the electrons."}, "notes": ["Sites are numbered by element in the order of the structure's list, and are given only where an element's atoms differ by 0.05 e or more.", "A Bader charge is not an oxidation state: in a salt it's usually smaller, and in an alloy it also counts how the atoms share the space.", "Our own script averages the atoms' charges, and gives any maximum of the density on a bond between two like atoms of a non-metal or metalloid to those atoms.", "The values leave out spin–orbit coupling."], "caution": "The crystal's structure or ground state is in some doubt; see the notes after the results.", "structure": {"cell": {"a": 11.834, "b": 13.58, "c": 12.732}, "sites": [["Ba", "8c", 0.0229, 0.1093, 0.1401], ["Ba", "8c", 0.1349, 0.6562, 0.0206], ["Ba", "8c", 0.1973, 0.102, 0.7185], ["W", "8c", 0.1906, 0.1051, 0.3999], ["P", "8c", 0.054, 0.5047, 0.8473], ["P", "8c", 0.1173, 0.2272, 0.4993], ["P", "8c", 0.1808, 0.5238, 0.5014], ["P", "8c", 0.2187, 0.6706, 0.2574]], "relaxed_in": "r²SCAN+rVV10", "starting_structure": "a guess, made by putting other elements into another crystal's structure, and relaxing or resizing it with learned potentials"}, "values": {"mean_charges_e": {"Ba": 1.38, "W": 1.08, "P": -1.3}, "charges_of_unlike_sites_e": {"Ba1": 1.34, "Ba2": 1.37, "Ba3": 1.42, "P1": -1.31, "P2": -1.26, "P3": -1.31, "P4": -1.34}, "mean_basin_volumes_Å3": {"Ba": 29.7, "W": 17.8, "P": 37.0}}, "ground_state": {"method": "r²SCAN+rVV10", "program": "our DFT code", "energy_above_hull_meV_per_atom": 0, "magnetic_order": "none"}, "notes_on_the_results": {"notes": ["The remaining notes are on the crystal's structure and ground state.", "At its size, the gap in r²SCAN+rVV10 is typically 20 to 40% too narrow, by our tests, and can be under half the real one."]}, "run_times": {"this_property": ["Our DFT code, r²SCAN+rVV10 single point with Bader charges (64 atoms, 24 k-points): 98 s on 16 vCPUs (Intel Xeon)."]}}